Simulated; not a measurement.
{"formula": "Sr4RhNbO8", "space_group": "Cmmm", "property": "elastic stiffness", "method": {"name": "r²SCAN, from the stresses under strains of about 1% with the atoms relaxed, at 0 K", "program": "dft", "known_error": "In our tests of r²SCAN on semiconductors and insulators without moments, the bulk modulus was typically 6% from the measured one (167 crystals), and the shear modulus 4%, mostly too high (57)."}, "notes": ["The constants are the independent ones, in Voigt's notation, with x along a and y in the plane of a and b.", "The first three moduli are a polycrystal's, as Hill's means of Reuss's and Voigt's bounds, and they give the sound speeds and the Debye temperature. The hydrostatic bulk modulus is a single crystal's, in the limit of zero pressure. The minimum conductivity is Cahill's estimate of what vibrations alone would carry in the same solid fully disordered, at high temperature, and isn't the crystal's.", "An elastically stable crystal can still have unstable vibrations.", "The remaining notes are on the crystal's structure and ground state.", "In our tests on compounds of Rh, Ir, Pd, Pt or Au with oxygen or a halogen, the gap in r²SCAN was typically 30 to 50% narrower than HSE06's, which may itself be too wide."], "values": {"bulk_modulus_GPa": 141, "shear_modulus_GPa": 75.2, "young_modulus_GPa": 191, "poisson_ratio": 0.27, "elastically_stable": true, "elastic_constants_GPa": {"C11": 235, "C12": 73.8, "C13": 124, "C22": 258, "C23": 73.3, "C33": 235, "C44": 60.4, "C55": 115, "C66": 63.6}, "density_g_per_cm3": 5.69, "hydrostatic_bulk_modulus_GPa": 141, "bulk_modulus_bounds_GPa": [141, 141], "shear_modulus_bounds_GPa": [72.1, 78.2], "universal_anisotropy_index": 0.43, "bulk_over_shear_modulus": 1.88, "young_moduli_along_x_y_z_GPa": [165, 228, 165], "linear_compressibilities_along_x_y_z_per_TPa": [2.25, 2.59, 2.27], "longitudinal_sound_speed_km_per_s": 6.51, "transverse_sound_speed_km_per_s": 3.63, "mean_sound_speed_km_per_s": 4.05, "debye_temperature_K": 499, "minimum_lattice_thermal_conductivity_W_per_m_K": 1.3}, "structure": {"cell": {"a": 5.567, "b": 12.711, "c": 5.559}, "sites": [["Sr", "4i", 0, 0.3524, 0], ["Sr", "4j", 0, 0.1453, 0.5], ["Rh", "2a", 0, 0, 0], ["Nb", "2c", 0.5, 0, 0.5], ["O", "4i", 0, 0.1641, 0], ["O", "4j", 0, 0.3395, 0.5], ["O", "8o", 0.2527, 0, 0.2535]], "relaxed_in": "r²SCAN", "starting_structure": "a guess, made by putting other elements into another crystal's structure, and relaxing or resizing it with learned potentials"}, "ground_state": {"method": "r²SCAN", "program": "dft", "energy_above_hull_meV_per_atom": 0, "magnetic_order": "none"}, "run_times": {"this_property": ["r²SCAN relaxation in a fixed cell for the elastic constants, 7 runs (14 atoms, 120 k-points): from 7 s (1 step) to 16 s (5 steps) on 16 vCPUs (AMD EPYC), summing to 90 s."]}}